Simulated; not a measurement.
{"formula": "K4AtO6", "space_group": "R-3c", "property": "magnetic ground state among collinear orders", "method": {"name": "r²SCAN", "program": "dft", "known_error": "On oxides and halides that come out as metals without a U in our tests, it told rightly whether a magnet has a net moment or is an antiferromagnet in 25 of 44, and gave moments to 32 of 38 that have no magnetic order."}, "notes": ["The moments are spins alone, and a site's is that within a sphere whose radius is about 0.4 of its atom's shortest bond.", "The values with spin–orbit coupling rest on a further run, with no atom moved and the spins started along c. All the others leave it out.", "Nearly all the compounds of At from which the hull is built are copies of like elements' compounds, so a missing competing phase is likelier than usual.", "Spin–orbit coupling, left out unless a result names it, is strong in At. In our r²SCAN tests it raised four astatides' formation energies by 0.2 eV per At atom, lowered KAtF₄'s by as much, and narrowed the astatides' gaps by up to 0.9 eV.", "Without a U, r²SCAN can turn an insulating oxide or halide with moments into a metal.", "r²SCAN can give a metal moments that are too large, or that the real one lacks, and can choose the wrong order."], "caution": "Some of these results are doubtful; see the notes after them.", "values": {"magnetic_order": "ferromagnetic", "kind_of_order_is_decided_in_this_method": false, "net_moment_μB_per_formula_unit": 1.0, "magnetisation_T": 0.057, "site_moments_μB": {"O": 0.16}, "spin_polarisation_at_fermi_level_percent": -100, "whole_band_gap_of_the_insulating_spin_eV": 2.06, "with_spin_orbit": {"sizes_of_spin_moments_μB": {"O": 0.16}, "net_spin_moment_μB_per_formula_unit": 1.0}, "without_it_on_the_same_k_points": {"sizes_of_spin_moments_μB": {"O": 0.16}, "net_spin_moment_μB_per_formula_unit": 1.0}, "list_of_orders": [{"order": "parallel spins", "energy_meV_per_magnetic_atom": 0}, {"order": "spins opposed in none of the O–O pairs at 2.83 Å and all at 3.35 Å", "energy_meV_per_magnetic_atom": 0.6}, {"order": "spins opposed in all of the O–O pairs at 2.83 Å and all at 3.35 Å (0.2 μB on only 1/3 of the O)", "energy_meV_per_magnetic_atom": 9.3}, {"order": "weak moments (0.1 μB on O)", "energy_meV_per_magnetic_atom": 9.6}]}, "structure": {"cell": {"a": 10.367, "c": 13.146}, "sites": [["K", "6a", 0, 0, 0.25], ["K", "18e", 0.3468, 0, 0.25], ["At", "6b", 0, 0, 0], ["O", "36f", 0.0196, 0.1664, 0.4124]], "relaxed_in": "r²SCAN", "starting_structure": "a guess, made by putting other elements into another crystal's structure, with its cell estimated from like compounds, by learned potentials and a fit to DFT's volumes"}, "ground_state": {"method": "r²SCAN", "program": "dft", "energy_above_hull_meV_per_atom": 85}, "notes_on_the_results": {"notes": ["By their coarse meshes of k-points, the list's energies can be several meV off.", "The polarisation is averaged over about 0.1 eV, and is negative since it favours the minority spin.", "The magnetic order is undecided, since the lowest states are too close to rank with confidence. One of them has opposed spins and no net moment, and the values are for another.", "This is the lowest state found from 40 collinear starts. The list's distances and energies, per O, are from rougher runs with fewer k-points, on the structure relaxed from parallel spins. With the full k-points, and relaxed only where that promised a gain, the best other state lies 0.6 meV per O higher. The list leaves out further states, from +9.7 up.", "The ground state's Fermi level lies about 0.2 eV below a gap of about 1.5 eV, with 2 holes between them for every 22 atoms. It is a half-metal, with its gap in the majority spin."]}}